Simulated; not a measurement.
{"title": "Diffusion of W through Mo₂C, as an interstitial", "series": ["Guests in Mo₂C, between the sites", "W in conducting carbides, between the sites"], "method": "Plane-wave PAW DFT in our DFT code, in a neutral periodic cell of the ideal crystal, of fixed size, at 0 K, with no zero-point energy or spin–orbit coupling. The learned potential PET-OMat-S 1.0 proposed starting structures, and gives none of the values. r²SCAN relaxed them with quicker settings: a 2×2×2 k-mesh, a smearing of 0.2 eV, coarser grids, larger cores for a host's late metals, and plane waves that fade out around 390 eV. r²SCAN's energies are single points at those structures, on a 6×6×5 mesh (interpolated from a coarser one) with that cutoff at 450 eV and a search for lower electronic and magnetic states, and are extrapolated from a smearing of 0.1 eV to none. PBEsol, RPBE and optB86b-vdW gave single points on the coarse mesh, with spin only where r²SCAN has moments and with those structures stretched to each one's own lattice, and take r²SCAN's correction for the mesh. HSE06 did likewise at r²SCAN's lattice, for r²SCAN's lowest form and highest saddle alone, though a hybrid on so coarse a mesh is unreliable in a conductor.", "search": "The potential found 31 forms and tried 150 paths between them. r²SCAN then made 35 relaxations, screened the saddles that could matter by single points, and made 28 climbing-image elastic bands, from bent starts. No saddle's vibrations were calculated. The search lets the guest push out a host atom that stays near, but adds no other defect to the ideal crystal. This is diffusion through the perfect lattice, while in a real film grain boundaries are often much faster.", "definitions": "The migration barrier is the highest saddle of the lowest path found on which the guest can travel without end, over the defect's lowest form. The highest saddle over the guest's own element is the solution energy plus the barrier. The guest comes from body-centred cubic W. The host's formation energy takes its carbon from diamond. A relaxation volume is by how much the defect would swell the crystal at a fixed shape (which the bulk modulus also assumes), and directions are on the conventional cell's three axes.", "known_errors": "Interstitials' barriers in compounds haven't been checked against measurements. In tests, a final mesh 1.6 times as dense moved 9 barriers by 0.01 eV on average (0.4% of their size, and 0.03 eV at most), and 21 vacancies' formation energies by 0.03 eV on average (1.4% of their size, and 0.13 eV at most). Cells of twice the size moved 14 barriers by 0.09 eV on average (3.0% of their size, and 0.39 eV at most), and 12 vacancies' formation energies by 0.07 eV on average (2.3% of their size, and 0.29 eV at most). VASP in our DFT code's place moved 7 barriers by 0.01 eV on average (0.3% of their size, and 0.02 eV at most), and 4 vacancies' formation energies by 0.01 eV on average (0.3% of their size, and 0.02 eV at most). The search can miss a lower path or form. Of 53 routes that a test searched again, twice as hard and with other potentials, 4 ended with a saddle or a resting form over 0.1 eV lower, and 2 with one that much higher, by up to 23% of the barrier. ", "doubts": ["Some of these results are doubtful; see the notes after them."], "host": {"name": "Mo₂C", "structure": "anti-α-PbO₂ type", "space_group": "Pbcn (60)", "r²SCAN lattice constants, Å": [4.725, 6.052, 5.209], "r²SCAN bulk modulus, GPa": 308, "supercell": "144 sites, at least 12.05 Å from their images", "formation energy, eV per atom": {"r²SCAN": -0.17, "PBEsol": -0.2, "RPBE": -0.18, "optB86b-vdW": -0.19}, "r²SCAN mean Bader charges, e": {"Mo": 0.8, "C": -1.61}, "r²SCAN chemical potentials, in eV from the pure elements'": {"Mo-rich": {"Mo": 0.0, "C": -0.51}, "C-rich": {"Mo": -0.25, "C": 0.0}}}, "values": {"migration barrier, eV": {"r²SCAN": 1.0, "PBEsol": 1.11, "RPBE": 0.97, "optB86b-vdW": 1.05, "HSE06": 1.02}, "solution energy, eV": {"r²SCAN": 6.04, "PBEsol": 6.01, "RPBE": 5.93, "optB86b-vdW": 5.81}, "highest saddle over the guest's own element, eV": {"r²SCAN": 7.04, "PBEsol": 7.12, "RPBE": 6.91, "optB86b-vdW": 6.86}, "directions": "That barrier is for travel within the (0 0 1) plane or any equivalent.", "migration barrier in all three dimensions, eV": {"r²SCAN": 1.13, "PBEsol": 1.14, "RPBE": 1.06, "optB86b-vdW": 1.09}, "with the guest never resting on a host atom's site": {"lowest such form over the lowest of all, eV": {"r²SCAN": 0.3, "PBEsol": 0.3, "RPBE": 0.3, "optB86b-vdW": 0.29}, "migration barrier from that form, eV": {"r²SCAN": 0.83, "PBEsol": 0.83, "RPBE": 0.76, "optB86b-vdW": 0.8}}, "agreement": "r²SCAN, PBEsol, RPBE and optB86b-vdW put the migration barrier from 0.97 to 1.11 eV, a spread of 14% of r²SCAN's value."}, "rates": {"about": "Each is log₁₀ of a rate in s⁻¹, as ν exp(−E/kT) with that functional's energy. ν is 2 THz, the frequency in a sine-shaped well of the limiting hop's r²SCAN height, length and mass. That leaves out the entropy and the number of equivalent hops, which can add two or more decades, and an error of 0.1 eV is 0.75 decades at 400 °C.", "one interstitial's passages over the highest saddle": {"100 °C": {"r²SCAN": -1.2, "PBEsol": -2.7, "RPBE": -0.8, "optB86b-vdW": -1.8}, "400 °C": {"r²SCAN": 4.8, "PBEsol": 4.0, "RPBE": 5.0, "optB86b-vdW": 4.5}, "800 °C": {"r²SCAN": 7.6, "PBEsol": 7.1, "RPBE": 7.7, "optB86b-vdW": 7.4}}}, "the lowest form, in r²SCAN": {"form": "The guest is on a site of Mo, 0.03 Å from its centre. Empty or shared site: Mo (4.3 Å from the guest). An atom of Mo (2.8 Å from the guest) lies off the sites, 2.23 Å from an atom of C. An atom of Mo (5.0 Å from the guest) lies off the sites, 2.23 Å from an atom of C.", "guest's nearest atoms' distances, Å": {"C": [2.08, 2.11, 2.11]}, "guest's Bader charge, e": 0.91, "guest's Bader volume, Å³": 14.3, "guest's moment, μB": 0.0, "relaxation volume, Å³": 16.6, "atoms around the guest (x y z from it, Å)": "C 1.21 -0.04 -1.70; C -1.12 1.54 0.89; C 1.05 -1.57 0.95; Mo -1.24 -2.09 1.32; Mo 2.36 1.51 -0.80; Mo -2.33 -1.48 -0.98; Mo 2.40 -1.51 -0.77; Mo -2.37 1.53 -0.84; Mo 2.38 -0.03 1.77; Mo 0.04 1.51 -2.57; Mo -2.44 0.14 1.73; Mo 0.05 3.02 0.01; Mo -0.01 -1.49 -2.62; Mo 0.06 1.55 2.63; Mo 0.27 -3.23 -0.29; Mo 0.30 -1.55 3.04"}, "the highest saddle, in r²SCAN": {"on a hop in which": "the guest moves 1.82 Å and an atom of Mo moves 1.41 Å", "guest's nearest atoms' distances, Å": {"C": [2.18, 2.23], "Mo": [2.35, 2.37, 2.39, 2.75, 2.79, 2.82]}, "guest's Bader charge, e": 0.38, "guest's Bader volume, Å³": 14.4, "guest's moment, μB": 0.0, "relaxation volume, Å³": 20.0, "atoms around the guest (x y z from it, Å)": "C -1.96 -0.07 -0.96; C 0.34 -1.55 1.57; Mo 2.08 -0.30 1.04; Mo -1.17 2.04 -0.28; Mo -1.10 -2.11 -0.19; Mo -0.67 -0.04 2.67; Mo -0.78 -0.06 -2.68; Mo 1.62 1.42 -1.82; Mo 1.66 -1.56 -1.79; C -1.90 1.44 1.70; C 2.91 -0.05 -0.93; Mo -3.08 -0.04 0.78; C 0.51 3.04 -1.02; C 0.50 -3.18 -0.98; Mo 1.60 2.88 0.78"}, "path": {"about": "Energies here are r²SCAN's with the quicker settings, over form A, which is the lowest with the final ones. These hops can be repeated without end, and each round advances the guest by 3.03 Å along [0 1 0] on average.", "forms": {"A": {"energy, eV": 0.0, "form": "The guest is on a site of Mo, 0.03 Å from its centre. Empty or shared site: Mo (4.3 Å from the guest). An atom of Mo (2.8 Å from the guest) lies off the sites, 2.23 Å from an atom of C. An atom of Mo (5.0 Å from the guest) lies off the sites, 2.23 Å from an atom of C."}, "B": {"energy, eV": 0.05, "form": "The guest is on a site of Mo, 0.23 Å from its centre. Empty or shared site: Mo (3.2 Å from the guest). An atom of Mo (2.6 Å from the guest) lies off the sites, 2.22 Å from an atom of C. An atom of Mo (3.8 Å from the guest) lies off the sites, 2.23 Å from an atom of C."}, "C": {"energy, eV": 0.41, "form": "The guest lies off the sites, 1.59 Å from the nearest. Empty or shared site: Mo (1.6 Å from the guest). An atom of Mo (2.4 Å from the guest) lies off the sites, 2.22 Å from an atom of C."}, "D": {"energy, eV": 0.3, "form": "The guest lies off the sites, 0.76 Å from the nearest. Empty or shared site: Mo (0.8 Å from the guest). An atom of Mo (2.4 Å from the guest) lies off the sites, 2.24 Å from an atom of C."}, "E": {"energy, eV": 0.38, "form": "The guest is on a site of Mo, 0.53 Å from its centre. Empty or shared site: Mo (3.4 Å from the guest). An atom of Mo (2.4 Å from the guest) lies off the sites, 2.26 Å from an atom of C. An atom of Mo (3.9 Å from the guest) lies off the sites, 2.04 Å from an atom of C."}, "F": {"energy, eV": 0.02, "form": "The guest is on a site of Mo, 0.08 Å from its centre. Empty or shared site: Mo (3.1 Å from the guest). An atom of Mo (2.7 Å from the guest) lies off the sites, 2.23 Å from an atom of C. An atom of Mo (4.2 Å from the guest) lies off the sites, 2.24 Å from an atom of C."}, "G": {"energy, eV": 0.02, "form": "The guest is on a site of Mo, 0.04 Å from its centre. Empty or shared site: Mo (5.3 Å from the guest). An atom of Mo (4.1 Å from the guest) lies off the sites, 2.23 Å from an atom of C. An atom of Mo (5.9 Å from the guest) lies off the sites, 2.23 Å from an atom of C."}, "H": {"energy, eV": 0.52, "form": "The guest is on a site of Mo, 0.06 Å from its centre. Empty or shared site: Mo (3.0 Å from the guest). An atom of Mo (2.9 Å from the guest) lies off the sites, 2.04 Å from an atom of C. An atom of Mo (3.3 Å from the guest) lies off the sites, 2.29 Å from an atom of C."}, "I": {"energy, eV": 0.04, "form": "The guest is on a site of Mo, 0.17 Å from its centre. Empty or shared site: Mo (3.2 Å from the guest). An atom of Mo (2.6 Å from the guest) lies off the sites, 2.24 Å from an atom of C. An atom of Mo (3.7 Å from the guest) lies off the sites, 2.23 Å from an atom of C."}, "J": {"energy, eV": 0.01, "form": "The guest is on a site of Mo, 0.02 Å from its centre. Empty or shared site: Mo (3.0 Å from the guest). An atom of Mo (3.1 Å from the guest) lies off the sites, 2.23 Å from an atom of C. An atom of Mo (3.4 Å from the guest) lies off the sites, 2.24 Å from an atom of C."}, "K": {"energy, eV": 0.02, "form": "The guest is on a site of Mo, 0.05 Å from its centre. Empty or shared site: Mo (2.9 Å from the guest). An atom of Mo (3.0 Å from the guest) lies off the sites, 2.23 Å from an atom of C. An atom of Mo (3.1 Å from the guest) lies off the sites, 2.23 Å from an atom of C."}}, "hops": [{"from": "A", "to": "B", "in which": "an atom of Mo moves 0.83 Å", "top, eV": 0.31}, {"from": "B", "to": "C", "in which": "an atom of Mo moves 1.82 Å and the guest moves 1.37 Å", "top, eV": 0.8}, {"from": "C", "to": "D", "in which": "the guest moves 1.82 Å and an atom of Mo moves 1.41 Å", "top, eV": 0.99}, {"from": "D", "to": "E", "in which": "an atom of Mo moves 0.52 Å", "top, eV": 0.39}, {"from": "E", "to": "F", "in which": "an atom of Mo moves 1.35 Å and an atom of Mo moves 1.12 Å", "top, eV": 0.69}, {"from": "F", "to": "G", "in which": "an atom of Mo moves 1.64 Å and an atom of Mo moves 1.24 Å", "top, eV": 0.7}, {"from": "G", "to": "H", "in which": "an atom of Mo moves 1.2 Å", "top, eV": 0.67}, {"from": "H", "to": "I", "in which": "an atom of Mo moves 1.34 Å", "top, eV": 0.75}, {"from": "I", "to": "J", "in which": "an atom of Mo moves 1.81 Å and an atom of Mo moves 1.35 Å", "top, eV": 0.51}, {"from": "J", "to": "K", "in which": "an atom of Mo moves 0.84 Å", "top, eV": 0.3}, {"from": "K", "to": "B", "in which": "an atom of Mo moves 1.65 Å and an atom of Mo moves 1.21 Å", "top, eV": 0.73}, {"from": "B", "to": "A", "in which": "an atom of Mo moves 0.83 Å", "top, eV": 0.31}]}, "notes_on_the_results": {"doubts": ["The search stopped with hops still untried that might give a lower path."]}, "run_times": ["r²SCAN relaxation of the perfect supercell, in our DFT code (144 atoms): 133 s on 16 vCPUs (AMD EPYC).", "r²SCAN single points at the full cutoff, on the fine mesh with a search for lower electronic states, and on the coarse mesh, in our DFT code, 8 runs (144 to 145 atoms): 696 to 2,197 s each on 32 vCPUs (AMD EPYC, AMD EPYC 9755, Intel Xeon).", "single points in PBEsol, RPBE, optB86b-vdW, in our DFT code, 2 runs (144 to 145 atoms): 395 to 2,202 s each on 8 vCPUs (AMD EPYC, Intel Xeon).", "relaxations of a reference crystal or molecule in each functional, in our DFT code, 8 runs (1 to 12 atoms): 5 to 66 s each on 8 vCPUs (AMD EPYC, Intel Xeon).", "a search for forms and paths with the learned potential PET-OMat-S 1.0, which only proposes structures, 2 runs (145 atoms): 1,680 to 2,286 s each on 8 vCPUs (AMD EPYC).", "a stretch of the search for the lowest path, which is many r²SCAN relaxations and elastic bands, in our DFT code, 10 runs (145 atoms): 918 to 4,706 s each on 16 vCPUs (AMD EPYC, Intel Xeon).", "single points in HSE06, in our DFT code (145 atoms): 3,408 s on 32 vCPUs (AMD EPYC 9755)."]}